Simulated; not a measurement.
{"title": "Ordered monolayers of R–COOH (R = octadecyl) on bare TiC(100)", "method": "Plane-wave PAW DFT in VASP 6.6.1, at 0 K with no vibrations. rev-vdW-DF2 relaxed the structures, and r²SCAN+rVV10, optB88-vdW and BEEF-vdW are single points on those. The three vdW-DFs use VASP's recommended PAW datasets at 500 eV, and r²SCAN+rVV10 harder ones at 600 eV. The single points have real-space projectors, a dipole correction and on a metal a finer mesh of k-points than the relaxations. Smearing is Gaussian, of 0.15 eV on a metal and otherwise 0.03, and energies are extrapolated to none. At each density, rigid molecules with extended chains were packed from random starts, the learned potential PET-MAD-S with D3 relaxed and varied the best of those, and DFT relaxed the lowest few. The free molecule is the lowest of up to four conformers, with its chain extended.", "known_errors": "This kind of calculation missed our marks against measured monolayers, each of which was compared at its measured density, or else at the one with the lowest energy per molecule. For 33 layers the change of work function was off by 0.5 to 0.6 eV (69 to 87%, by the functional), mostly too negative, which is about as poor as guessing one value. Only 8 of those were measured from a clean face, and there rev-vdW-DF2 was off by 0.4 eV (56%). The tilts of 22 were off by 23° (109%), mostly too large. The thicknesses of 13 were off by 18%, and the densities of 18 by 19%, both mostly too small. The energies are unchecked. A second, harder search of 55 random layers found a packing over 0.1 eV lower for 3 of them, by up to 0.3 eV (16%). It moved their changes of work function, which depend strongly on the packing, by about 0.14 eV (12%) on average, and by up to 1.6 eV. Finer k-points moved 16 layers' energies by at most 0.02 eV (0.3% on average). The layer is a perfect crystal with at most three molecules in its cell, on a flat face. So small a cell can space the heads unevenly, which overstates a layer's crowding. A real layer has disordered chains, domains and pinholes, and may rebuild the face, as thiolates do on Cu, Ag and Au by binding adatoms. The search started from the stated form of the head, with acidic protons free to move, so another form may be lower. No barrier to forming the layer, or to its falling apart, was calculated. The energies leave out the entropy that a gas loses on binding, and any solvent, so they don't by themselves say which density forms. ", "face": {"name": "bare TiC(100)", "made": "The slab was cut from the bulk crystal, with 4 atomic layers. The lowest 2 are held at the bulk's places. It keeps the lattice constants of r²SCAN+rVV10, and was relaxed again in each layer's own cell.", "known_error": "This slab is thin: with four more planes, two layers' changes of work function moved by 0.10 and 0.06 eV (5 and 19%), and the energy moved by at most 0.05 eV (4%)."}, "molecule": {"formula": "C₁₉H₃₈O₂", "smiles": "OC(=O)CCCCCCCCCCCCCCCCCC", "R": "octadecyl"}, "equation": "R–COOH → RCOO* + ½ H₂", "notation": "* marks what is on the face, and a negative energy is downhill from the clean face and the gas. A tilt is from the face's normal, and the thickness runs from the clean face's highest atom to each molecule's highest, both other than H, and is averaged over the cell's molecules. The change of work function is that of the vacuum level over the face, against that under the slab.", "layers": [{"molecules_per_nm²": 5.36, "area_per_molecule_Å²": 18.7, "molecules_in_the_cell": 1, "k_points": "10×10", "energy_of_the_equation_per_molecule_eV": {"rev-vdW-DF2": -2.36, "r²SCAN+rVV10": -2.43, "optB88-vdW": -3.17, "BEEF-vdW": -1.7}, "energy_per_area_in_rev-vdW-DF2_eV_per_nm²": -12.6, "change_of_work_function_eV": {"rev-vdW-DF2": -0.37, "r²SCAN+rVV10": -0.34, "optB88-vdW": -0.33, "BEEF-vdW": -0.2}, "work_function_of_the_clean_slab_eV": {"rev-vdW-DF2": 4.68, "r²SCAN+rVV10": 4.54, "optB88-vdW": 4.69, "BEEF-vdW": 4.64}, "tilt_of_each_tail_degrees": [24], "thickness_Å": 23.8, "gauche_bonds_within_the_cell's_tails": 0, "each_molecule's_bonds_to_the_face_Å": ["O–Ti 2.05, O–Ti 2.08"], "packings_relaxed_with_the_potential": 67, "DFT's_other_packings_above_it_eV_per_molecule": [0.0, 0.01]}, {"molecules_per_nm²": 4.29, "area_per_molecule_Å²": 23.3, "molecules_in_the_cell": 2, "k_points": "4×10", "energy_of_the_equation_per_molecule_eV": {"rev-vdW-DF2": -2.51, "r²SCAN+rVV10": -2.52, "optB88-vdW": -3.29, "BEEF-vdW": -2.1}, "energy_per_area_in_rev-vdW-DF2_eV_per_nm²": -10.7, "change_of_work_function_eV": {"rev-vdW-DF2": -0.48, "r²SCAN+rVV10": -0.46, "optB88-vdW": -0.44, "BEEF-vdW": -0.32}, "work_function_of_the_clean_slab_eV": {"rev-vdW-DF2": 4.73, "r²SCAN+rVV10": 4.55, "optB88-vdW": 4.7, "BEEF-vdW": 4.65}, "tilt_of_each_tail_degrees": [40, 39], "thickness_Å": 20.4, "gauche_bonds_within_the_cell's_tails": 0, "each_molecule's_bonds_to_the_face_Å": ["O–Ti 2.06, O–Ti 2.06", "O–Ti 2.05, O–Ti 2.07"], "packings_relaxed_with_the_potential": 80, "DFT's_other_packings_above_it_eV_per_molecule": [0.02, 0.02]}, {"molecules_per_nm²": 3.57, "area_per_molecule_Å²": 28.0, "molecules_in_the_cell": 1, "k_points": "6×10", "energy_of_the_equation_per_molecule_eV": {"rev-vdW-DF2": -2.47, "r²SCAN+rVV10": -2.53, "optB88-vdW": -3.24, "BEEF-vdW": -2.07}, "energy_per_area_in_rev-vdW-DF2_eV_per_nm²": -8.8, "change_of_work_function_eV": {"rev-vdW-DF2": -0.46, "r²SCAN+rVV10": -0.45, "optB88-vdW": -0.43, "BEEF-vdW": -0.32}, "work_function_of_the_clean_slab_eV": {"rev-vdW-DF2": 4.76, "r²SCAN+rVV10": 4.56, "optB88-vdW": 4.7, "BEEF-vdW": 4.65}, "tilt_of_each_tail_degrees": [51], "thickness_Å": 17.3, "gauche_bonds_within_the_cell's_tails": 0, "each_molecule's_bonds_to_the_face_Å": ["O–Ti 2.04, O–Ti 2.08"], "packings_relaxed_with_the_potential": 80, "DFT's_other_packings_above_it_eV_per_molecule": [0.0, 0.12]}], "between_the_densities": {"molecules_per_nm²_with_the_lowest_energy_per_molecule": {"rev-vdW-DF2": 4.29, "r²SCAN+rVV10": 3.57, "optB88-vdW": 4.29, "BEEF-vdW": 4.29}, "one_density_is_within_0.05_eV_of_the_lowest_in_every_method": true, "energy_of_each_added_molecule_eV": {"from 3.57 to 4.29 per nm²": {"rev-vdW-DF2": -2.7, "r²SCAN+rVV10": -2.4, "optB88-vdW": -3.5, "BEEF-vdW": -2.3}, "from 4.29 to 5.36 per nm²": {"rev-vdW-DF2": -1.8, "r²SCAN+rVV10": -2.1, "optB88-vdW": -2.7, "BEEF-vdW": -0.1}}, "note": "An added molecule's energy is a small difference between two layers, which magnifies their errors several times."}, "structure_of_one_layer": {"molecules_per_nm²": 4.29, "cell_Å": [[-0.0, 11.016, 0.0], [-4.237, -0.847, 0.0], [0.0, 0.0, 54.0]], "atoms_Å": ["Ti -0.42 2.12 1.00 held", "C -2.54 1.69 1.00 held", "Ti -2.54 1.69 3.16 held", "C -0.42 2.12 3.16 held", "Ti -0.43 2.12 5.33", "C -2.54 1.70 5.31", "Ti -2.53 1.69 7.53", "C -3.02 3.86 7.44", "Ti -2.97 3.81 1.00 held", "C -0.85 4.24 1.00 held", "Ti -0.85 4.24 3.16 held", "C -2.97 3.81 3.16 held", "Ti -2.96 3.80 5.32", "C -0.85 4.23 5.30", "Ti -0.85 4.25 7.54", "C -1.28 6.36 7.47", "Ti -3.81 8.05 1.00 held", "C -1.69 8.47 1.00 held", "Ti -1.69 8.47 3.16 held", "C -3.81 8.05 3.16 held", "Ti -3.81 8.07 5.32", "C -1.70 8.48 5.30", "Ti -1.69 8.46 7.55", "C -2.09 -0.38 7.44", "Ti -2.12 -0.42 1.00 held", "C 0.00 0.00 1.00 held", "Ti 0.00 0.00 3.16 held", "C -2.12 -0.42 3.16 held", "Ti -2.12 -0.43 5.33", "C 0.01 -0.00 5.31", "Ti 0.01 0.01 7.53", "C -0.38 2.10 7.44", "Ti -1.27 6.36 1.00 held", "C -3.39 5.93 1.00 held", "Ti -3.39 5.93 3.16 held", "C -1.27 6.36 3.16 held", "Ti -1.27 6.36 5.31", "C -3.39 5.93 5.30", "Ti -3.40 5.93 7.38", "C -3.84 8.00 7.45", "O -2.35 2.06 9.56", "C -1.81 3.05 10.15", "O -1.13 3.96 9.56", "C -2.05 3.21 11.63", "C -2.97 4.41 11.92", "C -3.34 4.45 13.41", "C -4.27 5.60 13.81", "C -4.65 5.54 15.29", "C -5.57 6.67 15.74", "C -5.95 6.58 17.22", "C -6.85 7.71 17.70", "C -7.22 7.61 19.19", "C -8.10 8.76 19.67", "C -8.47 8.66 21.15", "C -9.32 9.83 21.65", "C -9.70 9.72 23.12", "C -10.52 10.91 23.64", "C -10.92 10.77 25.11", "C -11.70 11.98 25.64", "C -12.13 11.82 27.10", "C -12.90 13.04 27.63", "H -1.08 3.36 12.13", "H -2.51 2.29 12.01", "H -3.88 4.33 11.30", "H -2.46 5.35 11.62", "H -2.42 4.50 14.02", "H -3.83 3.50 13.68", "H -3.77 6.57 13.59", "H -5.18 5.58 13.18", "H -3.73 5.55 15.90", "H -5.14 4.57 15.49", "H -6.50 6.67 15.13", "H -5.08 7.65 15.55", "H -6.45 5.60 17.41", "H -5.02 6.56 17.83", "H -6.35 8.68 17.52", "H -7.78 7.73 17.10", "H -7.73 6.65 19.37", "H -6.29 7.57 19.79", "H -9.02 8.80 19.06", "H -7.57 9.72 19.50", "H -9.02 7.71 21.33", "H -7.54 8.59 21.76", "H -10.23 9.91 21.03", "H -8.76 10.78 21.49", "H -10.29 8.78 23.28", "H -8.79 9.60 23.74", "H -11.42 11.03 23.01", "H -9.92 11.83 23.51", "H -11.54 9.86 25.23", "H -10.02 10.62 25.72", "H -11.08 12.89 25.53", "H -12.60 12.14 25.01", "H -12.76 10.92 27.20", "H -11.24 11.64 27.73", "H -13.23 12.89 28.66", "H -13.79 13.24 27.01", "H -12.27 13.94 27.61", "O -3.90 -1.08 9.55", "C -2.99 -1.73 10.16", "O -2.04 -2.35 9.58", "C -3.07 -1.81 11.67", "C -3.88 -0.67 12.30", "C -4.03 -0.81 13.82", "C -4.86 0.34 14.41", "C -5.12 0.24 15.91", "C -5.99 1.40 16.41", "C -6.32 1.33 17.90", "C -7.21 2.48 18.37", "C -7.57 2.41 19.86", "C -8.47 3.56 20.32", "C -8.84 3.48 21.80", "C -9.72 4.63 22.28", "C -10.09 4.53 23.76", "C -10.97 5.69 24.25", "C -11.33 5.57 25.73", "C -12.19 6.73 26.25", "C -12.55 6.60 27.73", "C -13.39 7.77 28.24", "H -2.05 -1.87 12.07", "H -3.55 -2.79 11.89", "H -4.87 -0.63 11.82", "H -3.39 0.29 12.05", "H -3.03 -0.84 14.30", "H -4.52 -1.77 14.05", "H -4.36 1.30 14.18", "H -5.83 0.37 13.88", "H -4.16 0.23 16.46", "H -5.62 -0.72 16.14", "H -6.93 1.42 15.83", "H -5.48 2.36 16.20", "H -6.83 0.36 18.12", "H -5.39 1.32 18.50", "H -6.70 3.44 18.16", "H -8.14 2.49 17.77", "H -8.08 1.45 20.06", "H -6.65 2.40 20.46", "H -9.39 3.58 19.71", "H -7.96 4.52 20.12", "H -9.35 2.52 22.00", "H -7.91 3.46 22.41", "H -10.65 4.66 21.67", "H -9.21 5.59 22.09", "H -10.62 3.57 23.94", "H -9.17 4.49 24.37", "H -11.89 5.74 23.65", "H -10.44 6.64 24.08", "H -11.87 4.62 25.90", "H -10.41 5.50 26.34", "H -11.65 7.68 26.09", "H -13.12 6.80 25.65", "H -13.10 5.65 27.89", "H -11.63 6.51 28.33", "H -13.66 7.65 29.30", "H -14.32 7.88 27.66", "H -12.83 8.72 28.15"]}, "run_times": ["rev-vdW-DF2 relaxation of a molecule in VASP, with the learned potential PET-MAD-S choosing the steps, 2 runs (59 atoms): 527 to 528 s each on 32 vCPUs (AMD EPYC).", "single points of a molecule in VASP, in rev-vdW-DF2, optB88-vdW, BEEF-vdW (59 atoms): 360 s on 32 vCPUs (Intel Xeon).", "single points of a molecule in VASP, in r²SCAN+rVV10 (59 atoms): 431 s on 32 vCPUs (AMD EPYC).", "rev-vdW-DF2 relaxation of a molecule in VASP, with the learned potential PET-MAD-S choosing the steps (2 atoms): 160 s on 8 vCPUs (AMD EPYC).", "single points of a molecule in VASP, in rev-vdW-DF2, optB88-vdW, BEEF-vdW (2 atoms): 206 s on 8 vCPUs (AMD EPYC).", "single points of a molecule in VASP, in r²SCAN+rVV10 (2 atoms): 183 s on 8 vCPUs (AMD EPYC).", "search over packings with the learned potential PET-MAD-S and D3, 2 runs (74 to 82 atoms): 285 to 353 s each on 16 vCPUs (AMD EPYC).", "rev-vdW-DF2 relaxation in VASP, with the learned potential PET-MAD-S choosing the steps, 10 runs (74 to 156 atoms): 1,174 to 22,467 s each on 32 vCPUs (AMD EPYC, Intel Xeon).", "rev-vdW-DF2 relaxation in VASP, with the learned potential PET-MAD-S choosing the steps, 7 runs (16 to 40 atoms): 503 to 2,283 s each on 16 vCPUs (AMD EPYC).", "single points in VASP, in rev-vdW-DF2, optB88-vdW, BEEF-vdW, 4 runs (74 to 156 atoms): 1,657 to 5,609 s each on 32 vCPUs (AMD EPYC, Intel Xeon).", "single points in VASP, in r²SCAN+rVV10, 6 runs (16 to 156 atoms): 1,833 to 11,141 s each on 32 vCPUs (AMD EPYC, Intel Xeon).", "single points in VASP, in rev-vdW-DF2, with spin, 3 runs (74 to 156 atoms): 696 to 1,463 s each on 32 vCPUs (AMD EPYC).", "single points in VASP, in rev-vdW-DF2, optB88-vdW, BEEF-vdW, 4 runs (16 to 40 atoms): 1,587 to 6,809 s each on 16 vCPUs (AMD EPYC, Intel Xeon).", "search over packings with the learned potential PET-MAD-S and D3 (156 atoms): 827 s on 32 vCPUs (AMD EPYC)."]}